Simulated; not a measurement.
{"formula": "RhSF", "space_group": "P3m1", "property": "Raman spectrum", "method": {"name": "harmonic modes at Γ, from force constants by displacements in r²SCAN+rVV10, and Born charges and Raman tensors by perturbation theory in r²SCAN, with Placzek's formula for a powder's areas at 532 nm and 300 K, off resonance", "program": "The DFT code, with our own scripts for the modes, their symmetries and their areas", "known_error": "In our tests on 40 insulators, half of 110 measured Raman lines were met within 1.4%, and nine in ten within 7%; the line of largest area was the one that is measured strongest in 8 of 10 crystals (whose spectra we took from memory), and no efficiency was set against a measured one."}, "notes": ["Strongest means of largest area. Widths aren't calculated, and a narrow line may stand taller.", "Only a few kinds of bond are examined in naming a mode's motion, so it may also stretch others.", "Polar modes are given at their transverse frequencies, with only the Raman area that is scattered within about 15 cm⁻¹ of those. Their longitudinal and oblique waves scatter at other frequencies, and are left out of the lines, the total and the shares.", "Stability away from Γ wasn't calculated.", "The remaining notes are on the crystal's structure and ground state.", "In our tests on compounds of Rh, Ir, Pd, Pt or Au with oxygen or a halogen, the gap in r²SCAN+rVV10 was typically 30 to 50% narrower than HSE06's, which may itself be too wide."], "caution": "Some of these results are doubtful; see the notes after them.", "structure": {"cell": {"a": 3.276, "c": 4.817}, "sites": [["Rh", "1a", 0, 0, 0], ["S", "1b", "1/3", "2/3", 0.2467], ["F", "1c", "2/3", "1/3", 0.7524]], "relaxed_in": "r²SCAN+rVV10", "starting_structure": "a guess, made by putting other elements into another crystal's structure, and relaxing or resizing it with learned potentials"}, "values": {"lines_allowed_by_symmetry": 4, "strongest_line_cm-1": 330, "strongest_line_percent_of_area": 52, "strongest_line_efficiency_1e-9_per_cm_per_sr": 3800, "total_efficiency_1e-9_per_cm_per_sr": 7200, "lines": [{"frequency_cm-1": 254, "symmetry": "E", "area_percent_of_strongest": 47, "kinetic_energy_and_motion": "F 85%; stretches Rh–F"}, {"frequency_cm-1": 330, "symmetry": "A1", "area_percent_of_strongest": 100, "kinetic_energy_and_motion": "F 85%; stretches Rh–F"}, {"frequency_cm-1": 394, "symmetry": "E", "area_percent_of_strongest": 10, "kinetic_energy_and_motion": "S 70%, Rh 28%; stretches Rh–S"}, {"frequency_cm-1": 472, "symmetry": "A1", "area_percent_of_strongest": 34, "kinetic_energy_and_motion": "S 70%, Rh 28%; stretches Rh–S"}], "optical_modes_by_where_symmetry_allows_them": {"Raman and infrared": "2A1 + 2E"}, "mean_electronic_permittivity": 8.77}, "ground_state": {"method": "r²SCAN+rVV10", "program": "dft", "energy_above_hull_meV_per_atom": 0, "magnetic_order": "none"}, "notes_on_the_results": {"notes": ["In the vibration at 330 cm⁻¹, with the largest move of an atom taken as 0.1 Å, the first-order changes of length include +0.06 Å for Rh–F (2.24 Å long).", "With a least direct gap of only 1.98 eV in r²SCAN+rVV10, the Raman strengths are rough, and in our test a gap of 1.2 eV gave ZnO the wrong strongest line. They grow fast as a gap narrows, so any error in the gap shows in them, and a laser of 2.33 eV that is near the real gap, or above it, gives other strengths, by resonance."]}, "run_times": {"this_property": ["r²SCAN+rVV10 finite-difference Γ-point phonons with their ground state (3 atoms, 384 k-points): 20 s on 4 vCPUs (AMD EPYC).", "r²SCAN DFPT permittivity and Born charges with their ground state (3 atoms, 384 k-points, further k-points of its own for the field's response): 7 s on 4 vCPUs (AMD EPYC).", "r²SCAN DFPT Raman tensors and χ⁽²⁾ with their ground state (3 atoms, 245 k-points, 968-point k-mesh for the density and further k-points of its own for the field's response): 12 s on 16 vCPUs (AMD EPYC).", "Together these used 5.0 vCPU-minutes."]}}